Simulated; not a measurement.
{"formula": "La7Pt2S2", "space_group": "Imm2", "property": "Bader charges", "method": {"name": "r²SCAN, with Bader's analysis of the density", "program": "our DFT code", "known_error": "In our tests on over 100 crystals, our DFT code's and VASP's mean charges of an element differed by 0.01 e in the median, and by about 0.3 e at most, in perchlorates, where our DFT code's match a calculation with all the electrons."}, "notes": ["Sites are numbered by element in the order of the structure's list, and are given only where an element's atoms differ by 0.05 e or more.", "A Bader charge is not an oxidation state: in a salt it's usually smaller, and in an alloy it also counts how the atoms share the space.", "Our own script averages the atoms' charges, and gives any maximum of the density on a bond between two like atoms of a non-metal or metalloid to those atoms.", "Electrons between the atoms, as in an electride, count as an atom's unless the density has a maximum there.", "The values leave out spin–orbit coupling.", "The remaining notes are on the crystal's structure and ground state.", "r²SCAN can give a metal moments that are too large, or that the real one lacks, and can choose the wrong order."], "caution": "The crystal's structure or ground state is in some doubt; see the notes after the results.", "structure": {"cell": {"a": 4.058, "b": 15.956, "c": 9.7}, "sites": [["La", "2a", 0, 0, 0], ["La", "4d", 0, 0.1131, 0.4016], ["La", "4d", 0, 0.3176, 0.6004], ["La", "4d", 0, 0.3672, 0.2341], ["Pt", "4d", 0, 0.2471, 0.9063], ["S", "2a", 0, 0, 0.6794], ["S", "2b", 0, 0.5, 0.7372]], "relaxed_in": "r²SCAN", "starting_structure": "a guess, made by putting other elements into a known structure and scaling its cell"}, "values": {"mean_charges_e": {"La": 1.06, "Pt": -2.18, "S": -1.54}, "charges_of_unlike_sites_e": {"La1": 0.84, "La2": 1.23, "La3": 0.89, "La4": 1.18}, "mean_basin_volumes_Å3": {"La": 27.0, "Pt": 33.9, "S": 28.4}}, "ground_state": {"method": "r²SCAN", "program": "our DFT code", "energy_above_hull_meV_per_atom": 138, "magnetic_order": "ferromagnetic", "kind_of_order_is_decided_in_this_method": false}, "notes_on_the_results": {"notes": ["The remaining notes are on the crystal's structure and ground state.", "The magnetic order is undecided, since a rougher run with opposed spins, which are slight within the atomic spheres, ended near or below parallel spins and wasn't followed up."]}, "run_times": {"this_property": ["Our DFT code, r²SCAN single point with Bader charges, 2 runs (11 atoms, 288 k-points, spin-polarised): 63 s to 4.0 min each on 16 vCPUs (AMD EPYC)."]}}